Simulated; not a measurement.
{"title": "Ordered monolayers of R–SH (R = 1H,1H,2H,2H-perfluorodecyl) on bare rutile SnO₂(110)", "method": "Plane-wave PAW DFT in VASP 6.6.1, at 0 K with no vibrations. rev-vdW-DF2 relaxed the structures, and r²SCAN+rVV10, optB88-vdW and BEEF-vdW are single points on those. The three vdW-DFs use VASP's recommended PAW datasets at 500 eV, and r²SCAN+rVV10 harder ones at 600 eV. The single points have real-space projectors, a dipole correction and on a metal a finer mesh of k-points than the relaxations. Smearing is Gaussian, of 0.15 eV on a metal and otherwise 0.03, and energies are extrapolated to none. At each density, rigid molecules with extended chains were packed from random starts, the learned potential PET-MAD-S with D3 relaxed and varied the best of those, and DFT relaxed the lowest few. The free molecule is the lowest of up to four conformers, with its chain extended. A second search on the potential began from the lowest arrangements of the heads and their protons that it had found with ethyl tails.", "known_errors": "This kind of calculation missed our marks against measured monolayers, each of which was compared at its measured density, or else at the one with the lowest energy per molecule. For 33 layers the change of work function was off by 0.5 to 0.6 eV (69 to 87%, by the functional), mostly too negative, which is about as poor as guessing one value. Only 8 of those were measured from a clean face, and there rev-vdW-DF2 was off by 0.4 eV (56%). The tilts of 22 were off by 23° (109%), mostly too large. The thicknesses of 13 were off by 18%, and the densities of 18 by 19%, both mostly too small. The energies are unchecked. A second, harder search of 55 random layers found a packing over 0.1 eV lower for 3 of them, by up to 0.3 eV (16%). It moved their changes of work function, which depend strongly on the packing, by about 0.14 eV (12%) on average, and by up to 1.6 eV. Finer k-points moved 16 layers' energies by at most 0.02 eV (0.3% on average). The layer is a perfect crystal with at most three molecules in its cell, on a flat face. So small a cell can space the heads unevenly, which overstates a layer's crowding. A real layer has disordered chains, domains and pinholes, and may rebuild the face, as thiolates do on Cu, Ag and Au by binding adatoms. The search started from the stated form of the head, with acidic protons free to move, so another form may be lower. No barrier to forming the layer, or to its falling apart, was calculated. The energies leave out the entropy that a gas loses on binding, and any solvent, so they don't by themselves say which density forms. ", "face": {"name": "bare rutile SnO₂(110)", "made": "The slab was cut from the bulk crystal, with 4 trilayers, of which the lowest 2 are held. Its back is bare and relaxed. It keeps the lattice constants of r²SCAN+rVV10, and was relaxed again in each layer's own cell.", "caveat": "Binding on this face changes with the number of layers. On the bare slab, split water is bound about 0.1 eV (6%) more weakly than with five or six."}, "molecule": {"formula": "C₁₀H₅F₁₇S", "smiles": "SCCC(F)(F)C(F)(F)C(F)(F)C(F)(F)C(F)(F)C(F)(F)C(F)(F)C(F)(F)F", "R": "1H,1H,2H,2H-perfluorodecyl"}, "equation": "R–SH → RS* + H*", "notation": "* marks what is on the face, and a negative energy is downhill from the clean face and the gas. The H* is on one of the face's anions. A tilt is from the face's normal, and the thickness runs from the clean face's highest atom to each molecule's highest, both other than H, and is averaged over the cell's molecules. The change of work function is that of the vacuum level over the face, against that under the slab. It leaves out band bending.", "layers": [{"molecules_per_nm²": 3.11, "area_per_molecule_Å²": 32.2, "molecules_in_the_cell": 2, "k_points": "2×3", "energy_of_the_equation_per_molecule_eV": {"rev-vdW-DF2": -2.46, "r²SCAN+rVV10": -2.84, "optB88-vdW": -2.94, "BEEF-vdW": -2.26}, "energy_per_area_in_rev-vdW-DF2_eV_per_nm²": -7.6, "change_of_work_function_eV": {"rev-vdW-DF2": -0.23, "r²SCAN+rVV10": -0.21, "optB88-vdW": -0.22, "BEEF-vdW": -0.14}, "tilt_of_each_tail_degrees": [30, 38], "thickness_Å": 12.3, "gauche_bonds_within_the_cell's_tails": 0, "each_molecule's_bonds_to_the_face_Å": ["S–Sn 2.51", "S–Sn 2.51"], "packings_relaxed_with_the_potential": 465, "DFT's_other_packings_above_it_eV_per_molecule": [0.07, 0.11]}, {"molecules_per_nm²": 2.33, "area_per_molecule_Å²": 42.9, "molecules_in_the_cell": 1, "k_points": "3×3", "energy_of_the_equation_per_molecule_eV": {"rev-vdW-DF2": -2.56, "r²SCAN+rVV10": -2.9, "optB88-vdW": -3.05, "BEEF-vdW": -2.43}, "energy_per_area_in_rev-vdW-DF2_eV_per_nm²": -6.0, "change_of_work_function_eV": {"rev-vdW-DF2": -0.06, "r²SCAN+rVV10": -0.03, "optB88-vdW": -0.05, "BEEF-vdW": 0.01}, "tilt_of_each_tail_degrees": [54], "thickness_Å": 9.8, "gauche_bonds_within_the_cell's_tails": 0, "each_molecule's_bonds_to_the_face_Å": ["S–Sn 2.50"], "packings_relaxed_with_the_potential": 215, "DFT's_other_packings_above_it_eV_per_molecule": [0.0, 0.04]}, {"molecules_per_nm²": 1.86, "area_per_molecule_Å²": 53.7, "molecules_in_the_cell": 2, "k_points": "1×3", "energy_of_the_equation_per_molecule_eV": {"rev-vdW-DF2": -2.64, "r²SCAN+rVV10": -3.03, "optB88-vdW": -3.12, "BEEF-vdW": -2.4}, "energy_per_area_in_rev-vdW-DF2_eV_per_nm²": -4.9, "change_of_work_function_eV": {"rev-vdW-DF2": -0.51, "r²SCAN+rVV10": -0.5, "optB88-vdW": -0.51, "BEEF-vdW": -0.46}, "tilt_of_each_tail_degrees": [66, 60], "thickness_Å": 8.2, "gauche_bonds_within_the_cell's_tails": 0, "each_molecule's_bonds_to_the_face_Å": ["S–Sn 2.52", "S–Sn 2.50"], "packings_relaxed_with_the_potential": 474, "DFT's_other_packings_above_it_eV_per_molecule": [0.06, 0.07]}], "between_the_densities": {"molecules_per_nm²_with_the_lowest_energy_per_molecule": {"rev-vdW-DF2": 1.86, "r²SCAN+rVV10": 1.86, "optB88-vdW": 1.86, "BEEF-vdW": 2.33}, "one_density_is_within_0.05_eV_of_the_lowest_in_every_method": true, "energy_of_each_added_molecule_eV": {"from 1.86 to 2.33 per nm²": {"rev-vdW-DF2": -2.2, "r²SCAN+rVV10": -2.4, "optB88-vdW": -2.7, "BEEF-vdW": -2.5}, "from 2.33 to 3.11 per nm²": {"rev-vdW-DF2": -2.1, "r²SCAN+rVV10": -2.7, "optB88-vdW": -2.6, "BEEF-vdW": -1.8}}, "note": "An added molecule's energy is a small difference between two layers, which magnifies their errors several times."}, "structure_of_one_layer": {"molecules_per_nm²": 3.11, "cell_Å": [[7.864, 5.499, 0.0], [-3.845, 5.499, 0.0], [0.0, 0.0, 48.0]], "atoms_Å": ["O 5.94 8.25 1.00 held", "Sn 7.86 5.50 2.57 held", "Sn -0.61 3.67 2.16 held", "O 0.59 1.94 2.29 held", "O -1.82 5.39 2.29 held", "O 5.94 8.25 3.62 held", "O 7.86 5.50 4.56 held", "Sn 5.94 8.25 5.63 held", "Sn 1.31 0.92 5.90 held", "O -1.37 4.74 5.74 held", "O 0.14 2.59 5.75 held", "O 7.86 5.50 7.17 held", "O 5.89 8.24 7.79", "Sn 7.86 5.52 9.26", "Sn -0.64 3.66 9.05", "O 0.55 1.99 9.13", "O -1.80 5.35 9.19", "O 5.98 8.25 10.51", "O 4.01 11.11 11.34", "Sn 5.92 8.31 12.63", "Sn 1.34 0.99 12.70", "O -1.32 4.80 12.48", "O 0.14 2.67 12.72", "O 7.83 5.51 13.99", "O 0.70 4.58 1.00 held", "Sn 2.62 1.83 2.57 held", "Sn 2.01 5.50 2.16 held", "O 3.22 3.77 2.29 held", "O 0.80 7.23 2.29 held", "O 0.70 4.58 3.62 held", "O 2.62 1.83 4.56 held", "Sn 0.70 4.58 5.63 held", "Sn 3.93 2.75 5.90 held", "O 1.25 6.58 5.74 held", "O 2.76 4.42 5.75 held", "O 2.62 1.83 7.17 held", "O 0.68 4.60 7.75", "Sn 2.61 1.85 9.24", "Sn 2.02 5.52 9.05", "O 3.18 3.83 9.13", "O 0.83 7.19 9.21", "O 0.71 4.55 10.33", "O -1.30 7.41 11.26", "Sn 0.69 4.60 12.32", "Sn 3.86 2.72 12.68", "O 1.21 6.55 12.48", "O 2.70 4.42 12.60", "O 2.64 1.81 13.99", "O 3.32 6.41 1.00 held", "Sn 5.24 3.67 2.57 held", "Sn 4.63 7.33 2.16 held", "O 5.84 5.60 2.29 held", "O 3.42 9.06 2.29 held", "O 3.32 6.41 3.62 held", "O 5.24 3.67 4.56 held", "Sn 3.32 6.42 5.63 held", "Sn 6.55 4.58 5.90 held", "O 3.87 8.41 5.74 held", "O 5.38 6.25 5.75 held", "O 5.24 3.67 7.17 held", "O 3.34 6.46 7.79", "Sn 5.23 3.67 9.26", "Sn 4.62 7.34 9.19", "O 5.80 5.65 9.22", "O 3.44 9.03 9.27", "O 3.31 6.38 10.50", "O 1.30 9.21 11.34", "Sn 3.29 6.42 12.63", "Sn 6.54 4.61 12.58", "O 3.84 8.43 12.48", "O 5.37 6.28 12.70", "O 5.26 3.66 13.99", "S -2.19 3.18 15.10", "C -0.65 4.07 15.58", "C -0.56 4.16 17.11", "C 0.07 2.93 17.73", "F 1.38 2.82 17.30", "F -0.57 1.76 17.34", "C 0.05 2.97 19.29", "F -1.25 3.13 19.68", "F 0.76 4.08 19.68", "C 0.64 1.72 20.02", "F -0.23 0.68 19.85", "F 1.83 1.38 19.45", "C 0.86 1.92 21.56", "F -0.26 2.51 22.09", "F 1.93 2.75 21.75", "C 1.13 0.58 22.34", "F -0.03 -0.13 22.41", "F 2.05 -0.14 21.64", "C 1.66 0.80 23.80", "F 2.97 1.19 23.73", "F 0.94 1.79 24.40", "C 1.57 -0.50 24.68", "F 1.88 -1.59 23.93", "F 0.29 -0.62 25.14", "C 2.53 -0.49 25.92", "F 2.43 0.67 26.59", "F 2.18 -1.51 26.74", "F 3.81 -0.67 25.53", "H -0.67 5.09 15.17", "H 0.22 3.53 15.19", "H -1.56 4.33 17.56", "H 0.07 5.02 17.39", "S 2.72 6.45 15.07", "C 4.18 5.95 16.06", "C 3.89 4.65 16.83", "C 5.08 4.30 17.71", "F 5.39 5.36 18.52", "F 6.21 4.03 16.93", "C 4.85 3.07 18.63", "F 4.41 2.02 17.87", "F 3.86 3.40 19.51", "C 6.13 2.58 19.44", "F 6.72 1.57 18.73", "F 7.02 3.60 19.55", "C 5.81 2.05 20.87", "F 4.76 1.18 20.79", "F 5.45 3.11 21.66", "C 7.02 1.31 21.56", "F 7.10 0.05 21.03", "F 8.17 1.98 21.29", "C 6.87 1.18 23.12", "F 7.12 2.40 23.68", "F 5.59 0.82 23.41", "C 7.84 0.12 23.75", "F 9.06 0.20 23.15", "F 7.32 -1.12 23.54", "C 8.06 0.29 25.29", "F 6.87 0.38 25.93", "F 8.72 -0.79 25.75", "F 8.80 1.39 25.56", "H 4.40 6.77 16.76", "H 5.05 5.83 15.40", "H 3.69 3.81 16.14", "H 3.02 4.77 17.48", "H 8.32 4.81 14.56", "H 5.73 3.03 14.61"]}, "run_times": ["rev-vdW-DF2 relaxation of a molecule in VASP, with the learned potential PET-MAD-S choosing the steps, 2 runs (33 atoms): 560 to 885 s each on 32 vCPUs (AMD EPYC).", "single points of a molecule in VASP, in rev-vdW-DF2, optB88-vdW, BEEF-vdW (33 atoms): 979 s on 32 vCPUs (AMD EPYC).", "single points of a molecule in VASP, in r²SCAN+rVV10 (33 atoms): 434 s on 32 vCPUs (AMD EPYC).", "search over packings with the learned potential PET-MAD-S and D3, 12 runs (90 to 186 atoms): 712 to 2,248 s each on 32 vCPUs (AMD EPYC, Intel Xeon).", "rev-vdW-DF2 relaxation in VASP, with the learned potential PET-MAD-S choosing the steps, 16 runs (72 to 186 atoms): 750 to 13,014 s each on 32 vCPUs (AMD EPYC, Intel Xeon).", "single points in VASP, in rev-vdW-DF2, optB88-vdW, BEEF-vdW, 5 runs (72 to 186 atoms): 648 to 6,371 s each on 32 vCPUs (AMD EPYC, Intel Xeon).", "single points in VASP, in r²SCAN+rVV10, 6 runs (48 to 186 atoms): 1,776 to 20,842 s each on 32 vCPUs (AMD EPYC, Intel Xeon).", "single points in VASP, in rev-vdW-DF2, with spin, 3 runs (81 to 186 atoms): 904 to 3,278 s each on 32 vCPUs (AMD EPYC, Intel Xeon).", "search over packings with the learned potential PET-MAD-S and D3, 6 runs (57 to 81 atoms): 161 to 453 s each on 16 vCPUs (AMD EPYC, Intel Xeon).", "rev-vdW-DF2 relaxation in VASP, with the learned potential PET-MAD-S choosing the steps, 3 runs (48 atoms): 742 to 989 s each on 16 vCPUs (AMD EPYC).", "single points in VASP, in rev-vdW-DF2, optB88-vdW, BEEF-vdW (48 atoms): 2,372 s on 16 vCPUs (AMD EPYC)."]}